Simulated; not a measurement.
{"material": "P2₁/c LaTaO₄(001) on P-3m1 BaMg₂Sb₂(10-11)", "family": "junctions of semiconductors and insulators", "design": {"substrate": "BaMg2Sb2", "film": "LaTaO4", "fit": 1}, "method": "One abrupt interface between two stoichiometric slabs in vacuum, at 0 K, with the film strained to the substrate. Indices are on the axes of each space group's standard setting. Each crystal was relaxed beforehand in r²SCAN+rVV10 in VASP. The learned potential PET-MAD ranked its faces and endings, and with D3 chose the arrangement, and but for magnetic metals and some other magnets set the film's thinning and inner displacements and each slab's far face, which DFT holds as they are. r²SCAN+rVV10 in our DFT code (PAW, 480 eV, dipole correction) relaxed up to 6 Å on each side of the interface, and the same atoms of each slab alone, for up to three pairs of endings. The values are those of the pair with the highest work of separation less the cost of its two cuts, which is the potential's less what the bare slabs gain in DFT. Band edges are those of the unstrained bulk crystals in HSE06, plus any spin–orbit shift from r²SCAN in VASP, lined up by the atoms' potentials in each slab's middle, and followed to the interface along any field there.", "check_against_measurements": {"summary": "The valence offsets were compared with published measurements on 103 pairs, whatever face was measured, and the conduction offsets on 40, many of them derived from measured gaps. They were 0.91 and 0.93 eV off (root mean square). Half of the valence offsets were within 0.38 eV, but 19 missed by over 1 eV, and the worst by 3.9 eV. Sorted afterwards, those with a face that is said to be made neutral by a partly filled plane, or with a warning of a field, did no better than predicting no change, and those with a gap of over 6 eV were about 1.2 eV off. The work and the dipole are unchecked. About a fifth of the library was added after this comparison: most of its magnets, ordered alloys and semimetals, every crystal of over 24 atoms, and those with Pr, Nd or a noble gas.", "properties": {"valence offset": {"bar": "missed, with a mean error in a change of 0.92 eV, against a bar of 0.35 and 1.76 for predicting no change", "least_change_taken_as_resolved": "0.95 eV"}, "conduction offset": {"bar": "missed, with a mean error in a change of 0.70 eV, against a bar of 0.35 and 1.42 for predicting no change", "least_change_taken_as_resolved": "0.95 eV"}}}, "warnings": ["Nothing tests how far the two crystals would react in time, or whether this interface could be grown. Other faces, endings or oxygen contents can give very different values."], "substrate": {"formula": "BaMg2Sb2", "space_group": "P-3m1", "lattice_lengths_A": [4.776, 4.776, 8.149], "face": "(10-11)", "cells_in_the_ending": 1, "outer_planes_before_relaxing": "Mg, BaSb at 1.0 Å, Sb at 1.3 Å, Mg at 2.1 Å", "on_the_relaxed_bare_face": "each element's outermost atom lies at a depth of 0.0 Å for Mg, 0.3 Å for Sb and 0.6 Å for Ba", "hse06_gap_eV": 1.17, "r2scan_rvv10_gap_without_spin_orbit_coupling_eV": 1.16, "spin_orbit_coupling_included": true, "bare_ionisation_energy_eV": 3.87, "bare_electron_affinity_eV": 2.71}, "film": {"formula": "LaTaO4", "space_group": "P2_1/c", "lattice_lengths_A": [7.617, 5.561, 7.799], "face": "(001)", "cells_in_the_ending": 1, "outer_planes_before_relaxing": "O, La at 0.3 Å, O₂ at 0.8 Å, TaO at 1.2 Å", "on_the_relaxed_bare_face": "each element's outermost atom lies at a depth of 0.0 Å for O, 0.4 Å for La and 1.3 Å for Ta", "note": "The lattice lengths are the unstrained crystal's, and the bare levels the strained film's.", "hse06_gap_eV": 5.0, "r2scan_rvv10_gap_without_spin_orbit_coupling_eV": 3.98, "spin_orbit_coupling_included": true, "bare_ionisation_energy_eV": 6.94, "bare_electron_affinity_eV": 1.94}, "fit": "2 cells of LaTaO₄(001) on 2 of BaMg₂Sb₂(10-11), with [110] along [2-1-1-3], in 87.3 Å² and 180 atoms; the film is strained by +4.5% and −1.4% in the plane and −1.2% along its normal", "values": {"valence_offset_eV": -4.21, "conduction_offset_eV": -0.37, "work_of_separation_J_per_m2": 0.9, "shortest_distance_across_A": 1.94, "interface_dipole_eV": -1.15, "alignment": "staggered (type II), with the lower conduction edge in LaTaO₄ and the higher valence edge in BaMg₂Sb₂"}, "standard_errors": {}, "definitions": {"valence_offset_eV": "The film's valence edge less the substrate's.", "conduction_offset_eV": "The film's conduction edge less the substrate's.", "work_of_separation_J_per_m2": "The energy to part the interface into two relaxed slabs, with the film still strained.", "shortest_distance_across_A": "The shortest distance between an atom of the substrate and one of the film.", "interface_dipole_eV": "How far joining raises the film's levels against the substrate's, from where a common vacuum level puts them."}, "search": ["the learned potential PET-MAD, with D3's dispersion, relaxed 32 placings, and has a work of separation of 0.89 J/m² for this one", "BaMg₂Sb₂ ends, before relaxing and in one cell of its face, in Mg, BaSb at 1.0 Å, Sb at 1.3 Å, Mg at 2.1 Å", "LaTaO₄ ends, before relaxing and in one cell of its face, in O, La at 0.3 Å, O₂ at 0.8 Å, TaO at 1.2 Å"], "other_endings": [], "bonding": "shortest distance across 1.94 Å (O–Mg, the film's atom first); contacts within 1.17 times their covalent radii and 0.7 Å of both atoms' shortest: O–Mg 2.3 per nm² at 1.94–2.01 Å, O–Ba 2.3 per nm² at 2.76–2.79 Å, La–Sb 2.3 per nm² at 3.15–3.54 Å", "structure": {"cell_A": [[2.388, 9.139, 0.0], [-9.552, 0.0, 0.0], [0.0, 0.0, 53.76]], "symbols": "Mg Sb Ba Sb Mg Mg Sb Ba Sb Mg Mg Sb Ba Sb Mg Mg Sb Ba Sb Mg Mg Sb Ba Sb Mg Mg Sb Ba Sb Mg Mg Sb Ba Sb Mg Mg Sb Ba Sb Mg Mg Sb Ba Sb Mg Mg Sb Ba Sb Mg Mg Sb Ba Sb Mg Mg Sb Ba Sb Mg O La O O Ta O O Ta O O La O O La O O Ta O O Ta O O La O O La O O Ta O O Ta O O La O O La O O Ta O O Ta O O La O O La O O Ta O O Ta O O La O O La O O Ta O O Ta O O La O O La O O Ta O O Ta O O La O O La O O Ta O O Ta O O La O O La O O Ta O O Ta O O La O O La O O Ta O O Ta O O La O", "substrate_atoms": 60, "positions_from_the_learned_potential_A": [[-2.39, 4.94, 7.05], [-4.77, 6.35, 7.41], [-2.39, 8.93, 7.63], [-2.39, 2.32, 7.88], [-4.77, 3.67, 8.79], [-4.77, 6.78, 10.27], [-2.39, 8.21, 11.08], [-2.39, 1.65, 11.35], [-4.78, 4.23, 11.59], [-2.39, 5.63, 12.42], [-2.39, 8.68, 13.97], [-2.39, 0.95, 14.8], [-4.78, 3.52, 15.04], [-2.39, 6.1, 15.28], [-4.78, 7.5, 16.11], [-2.39, 1.41, 17.66], [-4.78, 2.82, 18.49], [-2.39, 5.39, 18.73], [-4.78, 7.97, 18.97], [-4.78, 0.24, 19.8], [-4.78, 3.29, 21.35], [-2.39, 4.69, 22.18], [-4.77, 7.27, 22.44], [-4.76, 0.66, 22.65], [-2.41, 2.1, 23.36], [-2.36, 5.25, 25.06], [-4.89, 6.68, 25.86], [-2.27, 8.9, 26.53], [-2.43, 2.61, 26.13], [-4.9, 4.05, 26.85], [-7.16, 4.94, 7.05], [0.0, 6.35, 7.41], [-7.16, 8.93, 7.63], [-7.16, 2.32, 7.88], [0.0, 3.67, 8.79], [0.0, 6.78, 10.27], [-7.16, 8.21, 11.08], [-7.16, 1.65, 11.35], [-0.0, 4.23, 11.59], [-7.16, 5.63, 12.42], [-7.16, 8.68, 13.97], [-7.16, 0.95, 14.8], [0.0, 3.52, 15.04], [-7.16, 6.1, 15.28], [0.0, 7.5, 16.11], [-7.16, 1.41, 17.66], [0.0, 2.82, 18.49], [-7.16, 5.39, 18.73], [-0.0, 7.97, 18.97], [0.0, 0.24, 19.8], [-0.0, 3.29, 21.35], [-7.16, 4.69, 22.18], [-0.0, 7.23, 22.51], [-0.0, 0.71, 22.6], [-7.12, 2.07, 23.48], [-7.19, 5.08, 25.01], [0.08, 6.41, 26.11], [-0.2, 0.07, 25.99], [-7.04, 2.33, 26.3], [0.26, 3.75, 27.01], [-2.08, 2.68, 46.71], [-5.18, 4.88, 46.29], [-6.12, 2.41, 46.16], [-7.4, 4.58, 45.8], [-7.81, 2.68, 45.42], [-2.61, 5.51, 45.78], [-3.63, 8.21, 44.98], [-1.99, 3.46, 45.05], [-3.99, 3.61, 44.66], [-1.99, 1.63, 44.36], [-4.83, 1.42, 44.21], [-7.22, 2.33, 43.7], [-1.91, 4.08, 42.97], [-4.18, 5.17, 42.64], [-7.27, 4.89, 42.38], [-5.18, 3.09, 42.06], [-7.16, 3.09, 41.78], [0.45, 2.84, 41.75], [-6.61, 1.17, 41.19], [-1.26, 3.88, 41.12], [-1.75, 1.92, 40.89], [-3.08, 4.28, 40.61], [-4.05, 1.76, 40.31], [-7.25, 3.73, 39.97], [-4.28, 8.37, 39.22], [-3.91, 5.78, 38.87], [-4.87, 3.27, 38.58], [-6.2, 5.62, 38.29], [-6.69, 3.66, 38.06], [-7.31, 1.8, 38.0], [-4.79, 0.09, 37.4], [-4.37, 9.02, 37.34], [-2.78, 4.46, 37.11], [-0.74, 2.61, 36.83], [-3.71, 2.37, 36.52], [-6.03, 3.42, 36.19], [-6.68, 0.49, 35.44], [-3.03, 6.1, 35.11], [-6.01, 5.86, 34.8], [-3.96, 4.01, 34.52], [-5.96, 4.02, 34.29], [-7.92, 3.8, 34.23], [-5.38, 2.08, 33.62], [-6.03, 0.24, 33.65], [-0.54, 2.88, 33.34], [-7.79, 0.7, 33.02], [-2.83, 2.6, 32.79], [-6.07, 4.7, 32.43], [-5.32, 0.07, 31.71], [-8.61, 2.17, 31.27], [-3.67, 4.22, 31.16], [-4.94, 6.58, 30.75], [-5.43, 4.6, 30.48], [-6.05, 2.75, 30.51], [-3.63, 1.13, 29.68], [-5.53, 0.84, 30.03], [-7.48, 0.78, 29.81], [-3.21, 8.38, 29.04], [-2.42, 3.39, 29.18], [-4.66, 4.38, 28.76], [-5.66, 7.25, 46.71], [-1.6, 0.31, 46.29], [-0.15, 6.98, 46.16], [-3.82, 0.01, 45.8], [-1.84, 7.25, 45.42], [-8.58, 0.94, 45.78], [-0.05, 3.64, 44.98], [-5.58, 8.03, 45.05], [1.98, 8.18, 44.66], [-5.57, 6.2, 44.36], [1.14, 5.99, 44.21], [-1.25, 6.9, 43.7], [-5.49, 8.65, 42.97], [-0.6, 0.6, 42.64], [-3.68, 0.32, 42.38], [0.79, 7.66, 42.06], [-1.19, 7.66, 41.78], [-3.14, 7.41, 41.75], [-0.64, 5.74, 41.19], [-4.84, 8.45, 41.12], [-5.33, 6.49, 40.89], [-6.66, 8.85, 40.61], [-7.63, 6.33, 40.31], [-1.28, 8.3, 39.97], [-0.7, 3.8, 39.22], [-0.32, 1.21, 38.87], [1.1, 7.83, 38.58], [-2.62, 1.05, 38.29], [-0.72, 8.22, 38.06], [-1.34, 6.37, 38.0], [1.18, 4.65, 37.4], [-0.79, 4.45, 37.34], [-6.36, 9.03, 37.11], [-4.32, 7.18, 36.83], [-7.29, 6.94, 36.52], [-0.06, 7.99, 36.19], [-0.71, 5.06, 35.44], [-9.0, 1.53, 35.11], [-2.43, 1.29, 34.8], [2.01, 8.58, 34.52], [0.01, 8.59, 34.29], [-1.95, 8.37, 34.23], [0.62, 6.64, 33.63], [-0.06, 4.82, 33.64], [-4.14, 7.45, 33.36], [-1.82, 5.28, 33.04], [-6.43, 7.23, 32.79], [-2.41, 0.08, 32.43], [0.56, 4.7, 31.62], [-2.63, 6.72, 31.3], [-7.19, 8.73, 31.08], [-1.38, 1.98, 30.78], [-1.72, 0.04, 30.35], [-0.01, 7.35, 30.36], [-7.16, 5.64, 29.75], [0.43, 5.44, 29.92], [-1.53, 5.44, 29.74], [0.26, 3.75, 29.03], [-5.83, 7.88, 29.07], [1.47, 9.11, 28.67]], "relaxed_positions_A": [[-2.39, 4.94, 7.05], [-4.77, 6.35, 7.41], [-2.39, 8.93, 7.63], [-2.39, 2.32, 7.88], [-4.77, 3.67, 8.79], [-4.77, 6.78, 10.27], [-2.39, 8.21, 11.08], [-2.39, 1.65, 11.35], [-4.78, 4.23, 11.59], [-2.39, 5.63, 12.42], [-2.39, 8.68, 13.97], [-2.39, 0.95, 14.8], [-4.78, 3.52, 15.04], [-2.39, 6.1, 15.28], [-4.78, 7.5, 16.11], [-2.39, 1.41, 17.66], [-4.78, 2.82, 18.49], [-2.39, 5.39, 18.73], [-4.78, 7.97, 18.97], [-4.78, 0.24, 19.8], [-4.78, 3.29, 21.35], [-2.39, 4.69, 22.18], [-4.76, 7.28, 22.41], [-4.76, 0.65, 22.67], [-2.41, 2.09, 23.35], [-2.37, 5.25, 25.05], [-4.89, 6.69, 25.87], [-2.27, 8.9, 26.54], [-2.43, 2.62, 26.13], [-4.91, 4.05, 26.86], [-7.16, 4.94, 7.05], [0.0, 6.35, 7.41], [-7.16, 8.93, 7.63], [-7.16, 2.32, 7.88], [0.0, 3.67, 8.79], [0.0, 6.78, 10.27], [-7.16, 8.21, 11.08], [-7.16, 1.65, 11.35], [0.0, 4.23, 11.59], [-7.16, 5.63, 12.42], [-7.16, 8.68, 13.97], [-7.16, 0.95, 14.8], [0.0, 3.52, 15.04], [-7.16, 6.1, 15.28], [0.0, 7.5, 16.11], [-7.16, 1.41, 17.66], [0.0, 2.82, 18.49], [-7.16, 5.39, 18.73], [0.0, 7.97, 18.97], [0.0, 0.24, 19.8], [0.0, 3.29, 21.35], [-7.16, 4.69, 22.18], [-0.01, 7.24, 22.46], [0.0, 0.7, 22.62], [-7.11, 2.05, 23.47], [-7.19, 5.12, 25.0], [0.08, 6.39, 26.18], [-0.21, 0.07, 25.98], [-7.03, 2.32, 26.31], [0.26, 3.71, 27.04], [-2.07, 2.71, 46.71], [-5.17, 4.9, 46.29], [-6.11, 2.43, 46.16], [-7.39, 4.61, 45.8], [-7.8, 2.7, 45.42], [-2.6, 5.54, 45.78], [-3.62, 8.23, 44.98], [-1.98, 3.49, 45.05], [-3.98, 3.63, 44.66], [-1.98, 1.66, 44.37], [-4.82, 1.44, 44.21], [-7.21, 2.36, 43.7], [-1.89, 4.1, 42.97], [-4.17, 5.19, 42.64], [-7.26, 4.91, 42.38], [-5.17, 3.12, 42.07], [-7.15, 3.11, 41.78], [0.46, 2.87, 41.76], [-6.6, 1.2, 41.19], [-1.25, 3.91, 41.12], [-1.74, 1.95, 40.89], [-3.07, 4.3, 40.61], [-4.04, 1.79, 40.32], [-7.24, 3.76, 39.97], [-4.27, 8.4, 39.22], [-3.9, 5.81, 38.87], [-4.86, 3.29, 38.58], [-6.19, 5.64, 38.3], [-6.68, 3.68, 38.06], [-7.3, 1.82, 38.0], [-4.78, 0.11, 37.4], [-4.36, 9.04, 37.34], [-2.77, 4.48, 37.11], [-0.73, 2.64, 36.84], [-3.7, 2.39, 36.52], [-6.02, 3.44, 36.2], [-6.67, 0.51, 35.44], [-3.02, 6.13, 35.11], [-6.0, 5.88, 34.8], [-3.95, 4.04, 34.52], [-5.94, 4.05, 34.29], [-7.91, 3.83, 34.24], [-5.35, 2.1, 33.65], [-6.03, 0.26, 33.63], [-0.54, 2.91, 33.35], [-7.78, 0.75, 33.02], [-2.84, 2.61, 32.79], [-6.07, 4.72, 32.44], [-5.31, 0.12, 31.71], [-8.63, 2.2, 31.25], [-3.67, 4.22, 31.16], [-4.95, 6.59, 30.76], [-5.44, 4.61, 30.48], [-6.07, 2.76, 30.53], [-3.62, 1.13, 29.7], [-5.54, 0.87, 30.02], [-7.49, 0.8, 29.8], [-3.21, 8.37, 29.08], [-2.43, 3.4, 29.19], [-4.68, 4.38, 28.76], [-5.65, 7.28, 46.71], [-1.59, 0.33, 46.29], [-0.14, 7.0, 46.16], [-3.81, 0.04, 45.8], [-1.83, 7.27, 45.42], [-8.57, 0.97, 45.78], [-0.04, 3.66, 44.98], [-5.57, 8.06, 45.05], [1.99, 8.2, 44.66], [-5.56, 6.23, 44.37], [1.15, 6.01, 44.21], [-1.24, 6.93, 43.7], [-5.48, 8.67, 42.97], [-0.59, 0.62, 42.64], [-3.67, 0.34, 42.38], [0.8, 7.69, 42.07], [-1.18, 7.68, 41.78], [-3.13, 7.44, 41.76], [-0.63, 5.76, 41.19], [-4.83, 8.48, 41.12], [-5.32, 6.52, 40.89], [-6.65, 8.87, 40.61], [-7.62, 6.36, 40.32], [-1.27, 8.33, 39.97], [-0.69, 3.83, 39.22], [-0.31, 1.24, 38.87], [1.11, 7.86, 38.58], [-2.61, 1.07, 38.3], [-0.71, 8.25, 38.06], [-1.33, 6.39, 38.0], [1.19, 4.68, 37.4], [-0.78, 4.48, 37.34], [-6.35, 9.05, 37.11], [-4.31, 7.21, 36.84], [-7.28, 6.96, 36.52], [-0.05, 8.01, 36.2], [-0.7, 5.08, 35.44], [-8.99, 1.56, 35.11], [-2.42, 1.31, 34.8], [2.02, 8.61, 34.52], [0.03, 8.62, 34.29], [-1.94, 8.4, 34.24], [0.64, 6.66, 33.66], [-0.05, 4.84, 33.61], [-4.14, 7.48, 33.37], [-1.81, 5.33, 33.04], [-6.44, 7.24, 32.78], [-2.42, 0.09, 32.43], [0.56, 4.74, 31.63], [-2.64, 6.76, 31.27], [-7.2, 8.74, 31.08], [-1.39, 1.99, 30.79], [-1.73, 0.05, 30.35], [-0.04, 7.37, 30.36], [-7.17, 5.65, 29.77], [0.42, 5.46, 29.89], [-1.54, 5.45, 29.75], [0.26, 3.74, 29.05], [-5.83, 7.9, 29.06], [1.46, 9.12, 28.67]], "largest_force_eV_per_A": 0.018}, "notes_on_the_results": {"warnings": ["In the slab of LaTaO₄, the elements' potentials have shifted from the bulk's by amounts that differ by 0.35 eV, and their mean places its edges."]}, "run_times": ["structure search with the learned potential PET-MAD and D3 (180 atoms): 401 s on 16 vCPUs (AMD EPYC).", "r²SCAN+rVV10 potentials and edges of a bulk crystal in our DFT code, 2 runs (5 to 24 atoms): 6 to 8 s each on 16 vCPUs (AMD EPYC).", "HSE06 band edges of a bulk crystal in our DFT code (5 atoms): 8 s on 16 vCPUs (AMD EPYC).", "HSE06 band edges of a bulk crystal in our DFT code (24 atoms): 14 s on 60 vCPUs (AMD EPYC).", "r²SCAN+rVV10 relaxation of a slab in our DFT code, 3 runs (60 to 180 atoms): 51 to 405 s each on 16 vCPUs (AMD EPYC, Intel Xeon).", "r²SCAN+rVV10 single point of a slab in our DFT code, 3 runs (60 to 180 atoms): 52 to 110 s each on 16 vCPUs (AMD EPYC, Intel Xeon)."]}